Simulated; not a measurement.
{"material": "P6₃/mmc MoTe₂(0001) on R-3 CrGeTe₃(0001)", "family": "junctions of semiconductors and insulators", "design": {"substrate": "CrGeTe3", "film": "MoTe2", "fit": 1}, "method": "One abrupt interface between two stoichiometric slabs in vacuum, at 0 K, with the film strained to the substrate. Indices are on the axes of each space group's standard setting. Each crystal was relaxed beforehand in r²SCAN+rVV10 in VASP. The learned potential PET-MAD ranked its faces and endings, and with D3 chose the arrangement, and but for magnetic metals and some other magnets set the film's thinning and inner displacements and each slab's far face, which DFT holds as they are. r²SCAN+rVV10 in our DFT code (PAW, 480 eV, dipole correction) relaxed up to 6 Å on each side of the interface, and the same atoms of each slab alone, for up to three pairs of endings. The values are those of the pair with the highest work of separation less the cost of its two cuts, which is the potential's less what the bare slabs gain in DFT. Band edges are those of the unstrained bulk crystals in HSE06, plus any spin–orbit shift, lined up by the atoms' potentials in each slab's middle, and followed to the interface along any field there. The spin–orbit shifts of CrGeTe₃ are HSE06's own, on that build. They're how far the whole zone's edges move, against the mean potential, when the coupling is turned on. The spin–orbit shifts of MoTe₂ are from r²SCAN in VASP.", "check_against_measurements": {"summary": "The valence offsets were compared with published measurements on 103 pairs, whatever face was measured, and the conduction offsets on 40, many of them derived from measured gaps. They were 0.91 and 0.93 eV off (root mean square). Half of the valence offsets were within 0.38 eV, but 19 missed by over 1 eV, and the worst by 3.9 eV. Sorted afterwards, those with a face that is said to be made neutral by a partly filled plane, or with a warning of a field, did no better than predicting no change, and those with a gap of over 6 eV were about 1.2 eV off. The work and the dipole are unchecked. About a fifth of the library was added after this comparison: most of its magnets, ordered alloys and semimetals, every crystal of over 24 atoms, and those with Pr, Nd or a noble gas.", "properties": {"valence offset": {"bar": "missed, with a mean error in a change of 0.92 eV, against a bar of 0.35 and 1.76 for predicting no change", "least_change_taken_as_resolved": "0.95 eV"}, "conduction offset": {"bar": "missed, with a mean error in a change of 0.70 eV, against a bar of 0.35 and 1.42 for predicting no change", "least_change_taken_as_resolved": "0.95 eV"}}}, "known_limit": "Our DFT code often warns that a k-mesh, which is shifted off Γ, lacks the crystal's symmetry. For 107 bulk crystals with that warning, the HSE06 gaps were within 0.1 eV of VASP's. Its effect on the slabs is untested.", "warnings": ["HSE06 can miss a magnet's gap by over 1 eV. It makes those of iron(III)'s and chromium(III)'s oxides too wide, and those of manganese(II)'s compounds too narrow.", "Nothing tests how far the two crystals would react in time, or whether this interface could be grown. Other faces, endings or oxygen contents can give very different values."], "caution": "Some of these results are doubtful; see the notes after them.", "substrate": {"formula": "CrGeTe3", "space_group": "R-3", "lattice_lengths_A": [6.875, 6.875, 20.793], "face": "(0001)", "cells_in_the_ending": 1, "outer_planes_before_relaxing": "Te₃, Ge at 0.5 Å, Cr₂ at 1.7 Å, Ge at 2.9 Å", "on_the_relaxed_bare_face": "each element's outermost atom lies at a depth of 0.0 Å for Te, 0.5 Å for Ge and 1.7 Å for Cr", "hse06_gap_eV": 0.55, "r2scan_rvv10_gap_without_spin_orbit_coupling_eV": 0.65, "spin_orbit_coupling_included": true, "bare_ionisation_energy_eV": 5.11, "bare_electron_affinity_eV": 4.56}, "film": {"formula": "MoTe2", "space_group": "P6_3/mmc", "lattice_lengths_A": [3.546, 3.546, 14.239], "face": "(0001)", "cells_in_the_ending": 1, "outer_planes_before_relaxing": "Te, Mo at 1.8 Å", "on_the_relaxed_bare_face": "each element's outermost atom lies at a depth of 0.0 Å for Te and 1.8 Å for Mo", "note": "The lattice lengths are the unstrained crystal's, and the bare levels the strained film's.", "hse06_gap_eV": 1.19, "r2scan_rvv10_gap_without_spin_orbit_coupling_eV": 0.9, "spin_orbit_coupling_included": true, "bare_ionisation_energy_eV": 5.02, "bare_electron_affinity_eV": 3.82}, "fit": "4 cells of MoTe₂(0001) on 1 of CrGeTe₃(0001), with [2-1-10] along [2-1-10], in 40.9 Å² and 88 atoms; the film is strained by −3.0% and −3.0% in the plane and +2.5% along its normal", "values": {"valence_offset_eV": 0.03, "conduction_offset_eV": 0.67, "work_of_separation_J_per_m2": 0.3, "shortest_distance_across_A": 3.9, "interface_dipole_eV": -0.06, "alignment": "between types I and II, as the two valence edges are nearly level"}, "standard_errors": {}, "definitions": {"valence_offset_eV": "The film's valence edge less the substrate's.", "conduction_offset_eV": "The film's conduction edge less the substrate's.", "work_of_separation_J_per_m2": "The energy to part the interface into two relaxed slabs, with the film still strained.", "shortest_distance_across_A": "The shortest distance between an atom of the substrate and one of the film.", "interface_dipole_eV": "How far joining raises the film's levels against the substrate's, from where a common vacuum level puts them."}, "search": ["the learned potential PET-MAD, with D3's dispersion, relaxed 32 placings, and has a work of separation of 0.33 J/m² for this one", "CrGeTe₃ ends, before relaxing and in one cell of its face, in Te₃, Ge at 0.5 Å, Cr₂ at 1.7 Å, Ge at 2.9 Å", "MoTe₂ ends, before relaxing and in one cell of its face, in Te, Mo at 1.8 Å", "the potential has no spin, and was given Al in place of Cr", "in the search, magnetic CrGeTe₃ kept its bulk's structure throughout"], "other_endings": [], "bonding": "shortest distance across 3.90 Å (Te–Te, the film's atom first); contacts within 1.17 times their covalent radii and 0.7 Å of both atoms' shortest: none", "magnetism": ["bulk CrGeTe₃ is ferromagnetic, with 3.3 µB on Cr and 3.0 µB for each formula unit, which came lowest from 8 collinear starts in VASP's r²SCAN before it was relaxed, though another nearly ties with it; longer and non-collinear orders weren't tried, and the real crystal's may differ", "in our DFT code's spheres, which differ from VASP's, its magnetic atoms nearest the interface have 3.2 µB on Cr, against 3.2 µB on Cr at the bare face; inside the slab they have 3.2 µB on Cr", "CrGeTe₃'s spin–orbit shifts are for one arbitrary direction of its spins", "with spins started as in the bulk, the joined cell has 24.0 µB, and its parts 24.0"], "moments_of_the_structures_atoms_bohr_magnetons": [-0.09, -0.09, -0.09, 0.03, 3.2, 3.19, 0.03, -0.09, -0.09, -0.09, -0.09, -0.09, -0.09, 0.03, 3.2, 3.2, 0.03, -0.09, -0.09, -0.09, -0.09, -0.09, -0.09, 0.03, 3.2, 3.2, 0.03, -0.09, -0.09, -0.09, -0.09, -0.09, -0.09, 0.03, 3.19, 3.2, 0.03, -0.09, -0.09, -0.09, 0.0, -0.0, 0.0, 0.0, -0.0, 0.0, 0.0, -0.0, -0.0, -0.0, -0.0, -0.0, 0.0, -0.0, 0.0, 0.0, -0.0, 0.0, 0.0, -0.0, -0.0, 0.0, -0.0, -0.0, 0.0, -0.0, 0.0, 0.0, -0.0, 0.0, 0.0, -0.0, -0.0, -0.0, -0.0, -0.0, 0.0, -0.0, 0.0, 0.0, -0.0, 0.0, -0.0, -0.0, -0.0, -0.0, -0.0, -0.0], "structure": {"cell_A": [[6.875, 0.0, 0.0], [3.438, 5.954, 0.0], [0.0, 0.0, 67.2]], "symbols": "Te Te Te Ge Cr Cr Ge Te Te Te Te Te Te Ge Cr Cr Ge Te Te Te Te Te Te Ge Cr Cr Ge Te Te Te Te Te Te Ge Cr Cr Ge Te Te Te Te Mo Te Te Mo Te Te Mo Te Te Mo Te Te Mo Te Te Mo Te Te Mo Te Te Mo Te Te Mo Te Te Mo Te Te Mo Te Te Mo Te Te Mo Te Te Mo Te Te Mo Te Te Mo Te", "substrate_atoms": 40, "positions_from_the_learned_potential_A": [[2.15, 0.2, 6.96], [5.62, 1.76, 6.96], [2.54, 3.99, 6.96], [6.88, 3.97, 7.49], [3.44, 1.98, 8.66], [6.88, 0.0, 8.71], [6.88, 3.97, 9.88], [1.29, 1.78, 10.41], [4.69, 0.22, 10.41], [4.34, 3.95, 10.41], [9.03, 4.17, 13.89], [5.62, 5.73, 13.89], [5.97, 2.0, 13.89], [3.44, 1.98, 14.42], [3.44, 5.95, 15.59], [6.88, 3.97, 15.64], [3.44, 1.98, 16.81], [8.16, 5.75, 17.34], [4.69, 4.19, 17.34], [7.78, 1.96, 17.34], [5.59, 2.19, 20.82], [2.19, 3.75, 20.82], [2.54, 0.02, 20.82], [3.44, 5.95, 21.36], [6.88, 3.97, 22.52], [3.44, 1.98, 22.57], [3.44, 5.95, 23.74], [4.72, 3.77, 24.27], [8.13, 2.21, 24.27], [7.78, 5.93, 24.27], [2.15, 0.2, 27.75], [5.62, 1.76, 27.75], [2.54, 3.99, 27.75], [6.88, 3.97, 28.29], [3.44, 1.98, 29.46], [6.88, 0.0, 29.5], [6.88, 3.97, 30.67], [1.29, 1.78, 31.2], [4.69, 0.22, 31.2], [4.34, 3.95, 31.2], [5.23, 1.12, 60.24], [6.95, 2.11, 58.41], [5.23, 1.12, 56.58], [6.96, 2.11, 53.05], [5.24, 1.12, 51.21], [6.96, 2.11, 49.37], [5.24, 1.12, 45.73], [6.96, 2.11, 43.9], [5.24, 1.12, 42.06], [6.96, 2.09, 38.53], [5.24, 1.09, 36.7], [6.95, 2.09, 34.87], [1.8, 1.12, 60.24], [3.51, 2.11, 58.41], [1.8, 1.12, 56.58], [3.52, 2.11, 53.05], [1.8, 1.12, 51.21], [3.52, 2.11, 49.37], [1.8, 1.12, 45.73], [3.52, 2.11, 43.9], [1.8, 1.12, 42.06], [3.52, 2.09, 38.54], [1.8, 1.1, 36.7], [3.52, 2.09, 34.86], [6.95, 4.09, 60.24], [8.67, 5.09, 58.41], [6.95, 4.09, 56.58], [8.68, 5.09, 53.05], [6.96, 4.09, 51.21], [8.68, 5.09, 49.37], [6.96, 4.09, 45.73], [8.68, 5.09, 43.9], [6.96, 4.09, 42.06], [8.68, 5.06, 38.53], [6.96, 4.07, 36.71], [8.69, 5.05, 34.87], [3.52, 4.09, 60.24], [5.23, 5.09, 58.41], [3.51, 4.09, 56.58], [5.24, 5.09, 53.05], [3.52, 4.09, 51.21], [5.24, 5.09, 49.37], [3.52, 4.09, 45.73], [5.24, 5.09, 43.9], [3.52, 4.09, 42.06], [5.25, 5.07, 38.53], [3.53, 4.07, 36.7], [5.25, 5.08, 34.86]], "relaxed_positions_A": [[2.15, 0.2, 6.96], [5.62, 1.76, 6.96], [2.54, 3.99, 6.96], [6.88, 3.97, 7.49], [3.44, 1.98, 8.66], [6.88, 0.0, 8.71], [6.88, 3.97, 9.88], [1.29, 1.78, 10.41], [4.69, 0.22, 10.41], [4.34, 3.95, 10.41], [9.03, 4.17, 13.89], [5.62, 5.73, 13.89], [5.97, 2.0, 13.89], [3.44, 1.98, 14.42], [3.44, 5.95, 15.59], [6.88, 3.97, 15.64], [3.44, 1.98, 16.81], [8.16, 5.75, 17.34], [4.69, 4.19, 17.34], [7.78, 1.96, 17.34], [5.59, 2.19, 20.82], [2.19, 3.75, 20.82], [2.54, 0.02, 20.82], [3.44, 5.95, 21.36], [6.88, 3.97, 22.52], [3.44, 1.98, 22.57], [3.44, 5.95, 23.74], [4.72, 3.77, 24.27], [8.13, 2.21, 24.27], [7.78, 5.93, 24.27], [2.16, 0.2, 27.74], [5.63, 1.77, 27.75], [2.53, 3.99, 27.75], [6.87, 3.97, 28.29], [3.44, 1.99, 29.44], [6.88, 0.0, 29.48], [6.88, 3.97, 30.68], [1.29, 1.78, 31.19], [4.69, 0.23, 31.19], [4.33, 3.95, 31.19], [5.24, 1.11, 60.25], [6.95, 2.1, 58.42], [5.23, 1.11, 56.58], [6.96, 2.1, 53.05], [5.24, 1.11, 51.22], [6.96, 2.1, 49.38], [5.24, 1.11, 45.74], [6.96, 2.1, 43.9], [5.24, 1.11, 42.07], [6.96, 2.09, 38.54], [5.24, 1.09, 36.7], [6.94, 2.09, 34.88], [1.8, 1.11, 60.25], [3.51, 2.1, 58.42], [1.8, 1.11, 56.58], [3.52, 2.1, 53.05], [1.8, 1.11, 51.22], [3.52, 2.1, 49.38], [1.8, 1.11, 45.74], [3.52, 2.1, 43.9], [1.8, 1.11, 42.07], [3.52, 2.09, 38.54], [1.8, 1.1, 36.7], [3.52, 2.09, 34.87], [6.95, 4.08, 60.25], [8.67, 5.08, 58.42], [6.95, 4.08, 56.58], [8.68, 5.08, 53.05], [6.96, 4.09, 51.22], [8.68, 5.08, 49.38], [6.96, 4.08, 45.74], [8.68, 5.08, 43.9], [6.96, 4.08, 42.07], [8.69, 5.06, 38.54], [6.96, 4.07, 36.71], [8.69, 5.05, 34.88], [3.52, 4.08, 60.25], [5.23, 5.08, 58.42], [3.52, 4.08, 56.58], [5.24, 5.08, 53.05], [3.52, 4.09, 51.22], [5.24, 5.08, 49.38], [3.52, 4.08, 45.74], [5.24, 5.08, 43.9], [3.52, 4.08, 42.07], [5.24, 5.07, 38.54], [3.53, 4.07, 36.7], [5.25, 5.08, 34.87]], "largest_force_eV_per_A": 0.034}, "notes_on_the_results": {"warnings": ["The comparison with measurements had no search of the whole zone, and took every spin–orbit shift from r²SCAN, so it doesn't test how the edges of CrGeTe₃ are found here."]}, "run_times": ["structure search with the learned potential PET-MAD and D3 (88 atoms): 144 s on 16 vCPUs (AMD EPYC).", "r²SCAN+rVV10 potentials and edges of a bulk crystal in our DFT code, 2 runs (6 to 10 atoms): 4 to 16 s each on 16 vCPUs (AMD EPYC).", "HSE06 band edges of a bulk crystal in our DFT code, 2 runs (6 to 10 atoms): 31 to 57 s each on 16 vCPUs (Intel Xeon).", "r²SCAN+rVV10 relaxation of a slab in our DFT code, 3 runs (40 to 88 atoms): 59 to 774 s each on 16 vCPUs (AMD EPYC).", "r²SCAN+rVV10 single point of a slab in our DFT code, 3 runs (40 to 88 atoms): 35 to 430 s each on 16 vCPUs (AMD EPYC).", "HSE06 band edges of CrGeTe₃, at listed points and over the zone, in our DFT code (10 atoms): 70 s on 16 vCPUs (AMD EPYC).", "HSE06 band edges of CrGeTe₃ over the zone, without and with spin–orbit coupling, each started from r²SCAN, in our DFT code (10 atoms): 4,321 s on 16 vCPUs (Intel Xeon).", "HSE06 band edges of MoTe₂, at listed points and over the zone, in our DFT code (6 atoms): 16 s on 16 vCPUs (AMD EPYC)."]}